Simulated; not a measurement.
{"formula": "Ba11InAs9", "space_group": "Iba2", "property": "effective masses", "method": {"name": "r²SCAN+rVV10 without spin–orbit coupling or phonons, as the bare bands' conductivity masses, averaged over each edge's carriers at 300 K", "program": "The DFT code and BoltzTraP2 26.3.1", "known_error": "In our tests against HSE06 with spin–orbit coupling, r²SCAN's mean masses were 8% off for the electrons of 12 semiconductors and 13% off for the holes of nine, which were mostly too light."}, "notes": ["A carrier's mass is the harmonic mean over directions.", "The distance to the next band is the least at one k-point, among the states within 0.1 eV of the edge.", "Spin–orbit coupling on its heavy atoms can change the masses markedly.", "Coordinates of k are in the reciprocal axes of the conventional cell.", "The remaining notes are on the crystal's structure and ground state.", "The gap in r²SCAN+rVV10 is typically 20 to 30% too narrow, by our tests."], "structure": {"cell": {"a": 12.344, "b": 13.138, "c": 17.418}, "sites": [["Ba", "4a", 0, 0, 0], ["Ba", "8c", 0.0778, 0.2773, 0.0277], ["Ba", "8c", 0.0968, 0.2708, 0.3399], ["Ba", "8c", 0.1512, 0.1749, 0.6818], ["Ba", "8c", 0.1833, 0.4463, 0.5569], ["Ba", "8c", 0.1856, 0.4433, 0.816], ["In", "4a", 0, 0, 0.2876], ["As", "4b", 0, 0.5, 0.4344], ["As", "8c", 0.0298, 0.4095, 0.1873], ["As", "8c", 0.1222, 0.1099, 0.183], ["As", "8c", 0.1374, 0.1313, 0.8681], ["As", "8c", 0.1758, 0.1791, 0.5014]], "relaxed_in": "r²SCAN+rVV10", "starting_structure": "a guess, made by putting other elements into a known structure and scaling its cell"}, "values": {"electron_mass_mₑ": 2.0, "electron_masses_by_direction_mₑ": {"along c": 1.4, "along b": 1.5, "along a": 7.6}, "electron_density_of_states_mass_mₑ": 3.2, "effective_density_of_conduction_states_at_300_K_per_cm3": 1.4e+20, "conduction_bottom_at": "near k = (0, 0.43, 0)", "distance_to_the_next_conduction_band_eV": 0.0, "hole_mass_mₑ": 0.58, "hole_masses_by_direction_mₑ": {"along a": 0.32, "along b": 0.87, "along c": 1.0}, "hole_density_of_states_mass_mₑ": 0.56, "effective_density_of_valence_states_at_300_K_per_cm3": 1.1e+19, "valence_top_at": "Γ", "distance_to_the_next_valence_band_eV": 0.12}, "ground_state": {"method": "r²SCAN+rVV10", "program": "dft", "energy_above_hull_meV_per_atom": 0, "magnetic_order": "none"}, "run_times": {"this_property": ["r²SCAN+rVV10 single point with band energies, 7 runs (42 atoms, 2×2×2 k-mesh): from 41 s (bands at 13 k-points) to 22 min (bands at 320 k-points) on 16 vCPUs (Intel Xeon), summing to 50 min.", "BoltzTraP2, band interpolation and Boltzmann transport (42 atoms, 15 bands, 380 irreducible k-points): 7 s on 4 vCPUs (Intel Xeon).", "Together these used 13 vCPU-hours."]}}